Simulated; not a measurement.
{"material": "Fm-3m Cu(110) on F-43m GaSb(110)", "family": "metals on semiconductors and insulators", "design": {"substrate": "GaSb", "film": "Cu", "fit": 1}, "method": "One abrupt interface between two stoichiometric slabs in vacuum, at 0 K, with the film strained to the substrate. Indices are on the axes of each space group's standard setting. Each crystal was relaxed beforehand in r²SCAN+rVV10 in VASP. The learned potential PET-MAD ranked its faces and endings, and with D3 chose the arrangement, and but for magnetic metals and some other magnets set the film's thinning and inner displacements and each slab's far face, which DFT holds as they are. r²SCAN+rVV10 in our DFT code (PAW, 480 eV, dipole correction) relaxed up to 6 Å on each side of the interface, and the same atoms of each slab alone, for up to three pairs of endings. The values are those of the pair with the highest work of separation less the cost of its two cuts, which is the potential's less what the bare slabs gain in DFT. Band edges are those of the unstrained bulk crystals in HSE06, plus any spin–orbit shift from r²SCAN in VASP, lined up by the atoms' potentials in each slab's middle, and followed to the interface along any field there.", "check_against_measurements": {"summary": "The barriers were compared with published measurements on 249 pairs, whatever face was measured and with a pair's two barriers related by its measured gap, and were 0.45 eV off for electrons and 0.53 for holes (root mean square), with the largest misses on wide gaps. Their differences between two substrates under one metal beat predicting none, though for electrons only narrowly without the gaps of over 5 eV, but those between two metals on one substrate didn't: they were 0.44 eV off against 0.38, though 70% of those measured at 0.2 eV or more had the right sign. The works were compared with those of 62 pairs, mostly from liquid drops on ceramics or glass and then raised by 28% (the median by which the solid metals' calculated surface energies exceed their liquids' measured surface tensions), and were 0.76 J/m² too high on average, most of all on nitrides, SiC and diamond, and their differences were worse than predicting none (1.04 against 0.54 J/m²). The dipole is unchecked. Where two metals' barriers were calculated to differ by 0.65 eV or more, the measured difference was typically a third of that, so a ranking of metals is the calculation's, and may not hold in real contacts. The 25 electron barriers that were calculated at 0.6 eV or less, with 1.5 eV or more for holes, were 0.5 eV too low on average. About a fifth of the library was added after this comparison: most of its magnets, ordered alloys and semimetals, every crystal of over 24 atoms, and those with Pr, Nd or a noble gas. Eleven electron barriers with those metals, seven of them Cr's, were then 0.77 eV off, or 0.43 without Cr on BN, which was 2.2 eV too low. Three more were stopped unfinished.", "properties": {"electron barrier": {"bar": "missed, with an error in a change of substrate of 0.63 eV, against a bar of 0.40 and 1.31 for predicting no change", "least_change_taken_as_resolved": "0.65 eV"}, "hole barrier": {"bar": "missed, with an error in a change of substrate of 0.80 eV, against a bar of 0.40 and 1.71 for predicting no change", "least_change_taken_as_resolved": "0.8 eV"}}, "failed": {"a barrier's change between two metals on one substrate": "an error of 0.44 eV, against a bar of 0.40 and 0.38 for predicting no change", "work of separation": "an error in a change of 1.04 J/m², against a bar of 0.45 and 0.54 for predicting no change"}}, "known_limit": "Against measurements of liquid metals on crystals with a gap, this method's works of separation did worse than predicting no change. They are those of ideal, clean faces, and can be many times the measured ones, above all on diamond, SiC and nitrides. Our DFT code often warns that a k-mesh, which is shifted off Γ, lacks the crystal's symmetry. For 107 bulk crystals with that warning, the HSE06 gaps were within 0.1 eV of VASP's. Its effect on the slabs is untested.", "warnings": ["Nothing tests how far the two crystals would react in time, or whether this interface could be grown. Other faces, endings or oxygen contents can give very different values."], "substrate": {"formula": "GaSb", "space_group": "F-43m", "lattice_lengths_A": [6.11, 6.11, 6.11], "face": "(110)", "cells_in_the_ending": 1, "outer_planes_before_relaxing": "GaSb, GaSb at 2.2 Å", "on_the_relaxed_bare_face": "each element's outermost atom lies at a depth of 0.0 Å for Sb and 0.8 Å for Ga", "hse06_gap_eV": 0.61, "r2scan_rvv10_gap_without_spin_orbit_coupling_eV": 0.49, "spin_orbit_coupling_included": true, "bare_ionisation_energy_eV": 4.56, "bare_electron_affinity_eV": 3.95}, "film": {"formula": "Cu", "space_group": "Fm-3m", "lattice_lengths_A": [3.569, 3.569, 3.569], "face": "(110)", "cells_in_the_ending": 1, "outer_planes_before_relaxing": "Cu, Cu at 1.3 Å, Cu at 2.5 Å", "note": "The lattice lengths are the unstrained crystal's, and the bare levels the strained film's.", "bare_work_function_eV": 4.57}, "fit": "3 cells of Cu(110) on 1 of GaSb(110), with [1-1-2] along [1-10], in 26.4 Å² and 52 atoms; the film is strained by −1.2% and −1.2% in the plane and +1.1% along its normal", "values": {"electron_barrier_eV": 0.37, "hole_barrier_eV": 0.24, "work_of_separation_J_per_m2": 2.11, "shortest_distance_across_A": 2.45, "interface_dipole_eV": 0.25}, "standard_errors": {}, "definitions": {"electron_barrier_eV": "The substrate's conduction edge less the Fermi level.", "hole_barrier_eV": "The Fermi level less the substrate's valence edge.", "work_of_separation_J_per_m2": "The energy to part the interface into two relaxed slabs, with the film still strained.", "shortest_distance_across_A": "The shortest distance between an atom of the substrate and one of the film.", "interface_dipole_eV": "How far joining raises the film's levels against the substrate's, from where a common vacuum level puts them."}, "search": ["the learned potential PET-MAD, with D3's dispersion, relaxed 32 placings, and has a work of separation of 2.25 J/m² for this one", "GaSb ends, before relaxing and in one cell of its face, in GaSb, GaSb at 2.2 Å"], "other_endings": [], "bonding": "shortest distance across 2.45 Å (Cu–Ga, the film's atom first); contacts within 1.17 times their covalent radii and 0.7 Å of both atoms' shortest: Cu–Ga 18.9 per nm² at 2.45–2.61 Å, Cu–Sb 18.9 per nm² at 2.59–2.85 Å", "structure": {"cell_A": [[4.32, 0.0, 0.0], [0.0, 6.11, 0.0], [0.0, 0.0, 48.0]], "symbols": "Ga Sb Ga Sb Ga Sb Ga Sb Ga Sb Ga Sb Ga Sb Ga Sb Ga Sb Ga Sb Ga Sb Cu Cu Cu Cu Cu Cu Cu Cu Cu Cu Cu Cu Cu Cu Cu Cu Cu Cu Cu Cu Cu Cu Cu Cu Cu Cu Cu Cu Cu Cu", "substrate_atoms": 22, "positions_from_the_learned_potential_A": [[4.31, 0.46, 7.42], [2.15, 1.74, 6.64], [2.16, 3.03, 8.98], [0.0, 4.57, 9.11], [0.0, 0.01, 11.25], [2.16, 1.55, 11.22], [2.16, 3.05, 13.4], [0.0, 4.58, 13.4], [0.0, 0.0, 15.56], [2.16, 1.53, 15.56], [2.16, 3.05, 17.72], [0.0, 4.58, 17.72], [0.0, 0.0, 19.88], [2.16, 1.53, 19.88], [2.16, 3.05, 22.04], [0.0, 4.58, 22.04], [4.32, 6.11, 24.2], [2.16, 1.51, 24.18], [2.15, 3.08, 26.28], [4.31, 4.59, 26.37], [0.35, 5.55, 28.81], [1.92, 1.73, 28.56], [3.29, 3.65, 41.36], [1.13, 3.65, 40.2], [3.29, 3.65, 38.9], [1.13, 3.65, 37.65], [3.29, 3.65, 36.4], [1.13, 3.65, 35.14], [3.29, 3.65, 33.88], [1.13, 3.65, 32.64], [3.3, 3.66, 31.35], [1.15, 3.65, 30.13], [0.41, 5.68, 41.36], [2.57, 5.68, 40.2], [0.41, 5.69, 38.9], [2.57, 5.68, 37.65], [0.41, 5.68, 36.4], [2.57, 5.68, 35.14], [0.4, 5.69, 33.88], [2.56, 5.69, 32.62], [0.4, 5.66, 31.36], [2.56, 5.68, 30.07], [1.85, 1.61, 41.36], [4.01, 1.61, 40.2], [1.85, 1.61, 38.9], [4.01, 1.61, 37.65], [1.85, 1.61, 36.4], [4.01, 1.61, 35.13], [1.85, 1.61, 33.88], [4.02, 1.61, 32.6], [1.86, 1.63, 31.38], [4.03, 1.62, 30.05]], "relaxed_positions_A": [[4.31, 0.46, 7.42], [2.15, 1.74, 6.64], [2.16, 3.03, 8.98], [0.0, 4.57, 9.11], [0.0, 0.01, 11.25], [2.16, 1.55, 11.22], [2.16, 3.05, 13.4], [0.0, 4.58, 13.4], [0.0, 0.0, 15.56], [2.16, 1.53, 15.56], [2.16, 3.05, 17.72], [0.0, 4.58, 17.72], [0.0, 0.0, 19.88], [2.16, 1.53, 19.88], [2.16, 3.05, 22.04], [0.0, 4.58, 22.04], [4.32, 6.11, 24.19], [2.16, 1.51, 24.17], [2.14, 3.08, 26.26], [4.3, 4.6, 26.36], [0.38, 5.55, 28.82], [1.89, 1.74, 28.57], [3.29, 3.65, 41.43], [1.13, 3.65, 40.27], [3.29, 3.65, 38.97], [1.13, 3.65, 37.72], [3.29, 3.65, 36.46], [1.13, 3.65, 35.2], [3.29, 3.65, 33.93], [1.13, 3.65, 32.7], [3.3, 3.66, 31.39], [1.15, 3.65, 30.16], [0.41, 5.68, 41.43], [2.57, 5.69, 40.27], [0.41, 5.69, 38.97], [2.57, 5.68, 37.72], [0.41, 5.68, 36.46], [2.57, 5.68, 35.19], [0.41, 5.69, 33.93], [2.57, 5.68, 32.65], [0.42, 5.67, 31.39], [2.58, 5.67, 30.09], [1.85, 1.61, 41.43], [4.01, 1.61, 40.27], [1.85, 1.61, 38.97], [4.01, 1.61, 37.72], [1.85, 1.61, 36.46], [4.01, 1.61, 35.2], [1.86, 1.61, 33.93], [4.02, 1.62, 32.63], [1.85, 1.63, 31.41], [4.01, 1.63, 30.07]], "largest_force_eV_per_A": 0.015}, "run_times": ["structure search with the learned potential PET-MAD and D3 (52 atoms): 99 s on 16 vCPUs (AMD EPYC).", "r²SCAN+rVV10 potentials and edges of a bulk crystal in our DFT code (2 atoms): 4 s on 16 vCPUs (AMD EPYC).", "HSE06 band edges of a bulk crystal in our DFT code (2 atoms): 8 s on 16 vCPUs (AMD EPYC).", "r²SCAN+rVV10 relaxation of a slab in our DFT code, 3 runs (22 to 52 atoms): 35 to 116 s each on 16 vCPUs (AMD EPYC).", "r²SCAN+rVV10 single point of a slab in our DFT code, 3 runs (22 to 52 atoms): 28 to 110 s each on 16 vCPUs (AMD EPYC)."]}